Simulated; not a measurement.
{"formula": "PdCl3", "space_group": "C2/c", "property": "orbital make-up of the electronic states", "method": {"name": "r²SCAN, with Löwdin's projections of the states", "program": "our DFT code", "known_error": "In our tests on 61 crystals, our DFT code and VASP agreed within 0.05 eV on a centre and 1 point on a share nine times in ten, but another choice of orbitals often changes a share by 10 to 60% of itself, and typically moves a centre by 0.1 eV, or by 0.3 for an early metal's d and 0.7 for a metal's p."}, "notes": ["Our DFT code projects the states on free atoms' orbitals, made orthogonal by Löwdin's method, and our own script averages over energy, so counts and shares are approximate.", "A shell's centre is the mean energy of the middle 80% of its filled states, over all its element's atoms, and its marks are the means around their 10% and 90% points. Its count includes its share of the bonds, so a formally empty shell has one too.", "Energies are from the valence-band top, and states are counted down to −12 eV, or −17 for Cl 3p. A shell may have gaps between its marks, so its centre is a mean and needn't be a level. Weight in a distant band can pull a mark far out, and the centre too.", "The shares of the highest filled and the lowest empty state are means over any states that are degenerate with them. Those within 0.3 eV can differ, since a flatter band nearby can outweigh that state.", "The rest of the states lies in shells that aren't named, such as most elements' outer s, or in no orbital, as between the atoms. Most metals' empty p shells aren't projected on, so their neighbours' counts and shares take in part of that weight."], "caution": "The crystal's structure or ground state is in some doubt; see the notes after the results.", "values": {"filled_shells": {"Pd 4d": {"electrons_per_atom": 8.5, "centre_eV": -2.97, "lower_mark_eV": -5.1, "upper_mark_eV": -0.6}, "Cl 3p": {"electrons_per_atom": 5.3, "centre_eV": -2.46, "lower_mark_eV": -5.0, "upper_mark_eV": -0.5}}, "shares_within_0.3_eV_of_the_valence_band_top_percent": {"Cl 3p": 64, "Pd 4d": 32, "the rest": 4}, "shares_within_0.3_eV_of_the_conduction_band_bottom_percent": {"Cl 3p": 55, "Pd 4d": 40, "the rest": 4}, "shares_of_the_highest_filled_state_percent": {"Cl 3p": 52, "Pd 4d": 43, "the rest": 6}, "shares_of_the_lowest_empty_state_percent": {"Cl 3p": 53, "Pd 4d": 42, "the rest": 5}}, "structure": {"cell": {"a": 6.195, "b": 10.49, "c": 11.597, "beta": 100.83}, "sites": [["Pd", "4c", 0.25, 0.25, 0], ["Pd", "4e", 0, 0.5854, 0.25], ["Cl", "8f", 0.097, 0.2504, 0.6188], ["Cl", "8f", 0.124, 0.4283, 0.1369], ["Cl", "8f", 0.1561, 0.0924, 0.1237]], "relaxed_in": "r²SCAN", "starting_structure": "a guess, made by putting other elements into another crystal's structure, and relaxing or resizing it with learned potentials"}, "ground_state": {"method": "r²SCAN", "program": "our DFT code", "energy_above_hull_meV_per_atom": 0, "magnetic_order": "none"}, "notes_on_the_results": {"notes": ["The remaining notes are on the crystal's structure and ground state.", "In our tests on compounds of Rh, Ir, Pd, Pt or Au with oxygen or a halogen, so narrow a gap in r²SCAN was typically 45 to 65% narrower than HSE06's, which may itself be too wide."]}, "run_times": {"this_property": ["Our DFT code, r²SCAN single point with density of states (16 atoms, 108 k-points, 605-point k-mesh for the density of states): 77 s on 16 vCPUs (Intel Xeon)."]}}